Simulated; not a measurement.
{"formula": "Zr5SnSb2", "space_group": "I4/mcm", "property": "Bader charges", "method": {"name": "r²SCAN, with Bader's analysis of the density", "program": "our DFT code", "known_error": "In our tests on over 100 crystals, our DFT code's and VASP's mean charges of an element differed by 0.01 e in the median, and by about 0.3 e at most, in perchlorates, where our DFT code's match a calculation with all the electrons."}, "notes": ["Sites are numbered by element in the order of the structure's list, and are given only where an element's atoms differ by 0.05 e or more.", "A Bader charge is not an oxidation state: in a salt it's usually smaller, and in an alloy it also counts how the atoms share the space.", "Our own script averages the atoms' charges, and gives any maximum of the density on a bond between two like atoms of a non-metal or metalloid to those atoms.", "Electrons between the atoms, as in an electride, count as an atom's unless the density has a maximum there.", "The values leave out spin–orbit coupling."], "structure": {"cell": {"a": 11.213, "c": 5.675}, "sites": [["Zr", "4b", 0, 0.5, 0.25], ["Zr", "16k", 0.0771, 0.2216, 0], ["Sn", "4a", 0, 0, 0.25], ["Sb", "8h", 0.1634, 0.6634, 0]], "relaxed_in": "r²SCAN", "starting_structure": "a guess, made by putting other elements into another crystal's structure, and relaxing or resizing it with learned potentials"}, "values": {"mean_charges_e": {"Zr": 0.97, "Sn": -1.45, "Sb": -1.71}, "charges_of_unlike_sites_e": {"Zr1": 0.86, "Zr2": 1.0}, "mean_basin_volumes_Å3": {"Zr": 18.0, "Sn": 26.7, "Sb": 30.9}}, "ground_state": {"method": "r²SCAN", "program": "our DFT code", "energy_above_hull_meV_per_atom": 17, "magnetic_order": "none"}, "run_times": {"this_property": ["Our DFT code, r²SCAN single point with Bader charges (16 atoms, 320 k-points): 16 s on 16 vCPUs (AMD EPYC)."]}}